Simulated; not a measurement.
{"formula": "V12PdSn3", "space_group": "Pmmm", "property": "orbital make-up of the electronic states", "method": {"name": "r²SCAN, with Löwdin's projections of the states", "program": "our DFT code", "known_error": "In our tests on 61 crystals, our DFT code and VASP agreed within 0.05 eV on a centre and 1 point on a share nine times in ten, but another choice of orbitals often changes a share by 10 to 60% of itself, and typically moves a centre by 0.1 eV, or by 0.3 for an early metal's d and 0.7 for a metal's p."}, "notes": ["Our DFT code projects the states on free atoms' orbitals, made orthogonal by Löwdin's method, and our own script averages over energy, so counts and shares are approximate.", "A shell's centre is the mean energy of the middle 80% of its filled states, over all its element's atoms, and its marks are the means around their 10% and 90% points. Its count includes its share of the bonds, so a formally empty shell has one too.", "Energies are from the Fermi level, and states are counted down to −12 eV, or −17 for V 3d, Sn 5s and Sn 5p. A shell may have gaps between its marks, so its centre is a mean and needn't be a level. Weight in a distant band can pull a mark far out, and the centre too.", "Densities of states are of both spins, and are converged to about 5%, except beside narrow peaks and in dips. Those at the Fermi level are averaged over about 0.1 eV, so beside a steep edge they take in its tail.", "The rest of the states lies in shells that aren't named, such as most elements' outer s, or in no orbital, as between the atoms. Most metals' empty p shells aren't projected on, so their neighbours' counts and shares take in part of that weight.", "These states are calculated without spin–orbit coupling, which would split Sn 5p.", "The remaining notes are on the crystal's structure and ground state.", "r²SCAN can give a metal moments that are too large, or that the real one lacks, and can choose the wrong order."], "caution": "The crystal's structure or ground state is in some doubt; see the notes after the results.", "values": {"filled_shells": {"V 3d": {"electrons_per_atom": 4.0, "centre_eV": -1.5, "lower_mark_eV": -3.6, "upper_mark_eV": -0.3}, "Pd 4d": {"electrons_per_atom": 9.1, "centre_eV": -4.12, "lower_mark_eV": -4.7, "upper_mark_eV": -2.5}, "Sn 5s": {"electrons_per_atom": 1.3, "centre_eV": -8.63, "lower_mark_eV": -9.5, "upper_mark_eV": -5.6}, "Sn 5p": {"electrons_per_atom": 3.3, "centre_eV": -3.49, "lower_mark_eV": -5.2, "upper_mark_eV": -1.4}}, "states_at_the_fermi_level_per_eV_per_atom": 0.99, "mean_states_per_eV_per_atom_in_ranges_from_the_fermi_level": {"−1.5 to 0 eV": 1.22, "−0.3 to 0 eV": 1.03, "0 to 0.3 eV": 0.75, "0 to 1.5 eV": 0.88}, "shares_at_the_fermi_level_percent": {"V 3d": 86, "Sn 5p": 3, "Pd 4d": 2, "the rest": 9}, "states_at_the_fermi_level_per_eV_per_atom_of_its_element": {"V 3d": 1.13, "Pd 4d": 0.32, "Sn 5s": 0.013, "Sn 5p": 0.17}}, "structure": {"cell": {"a": 4.973, "b": 4.938, "c": 9.869}, "sites": [["V", "2m", 0, 0.2569, 0], ["V", "2n", 0, 0.2502, 0.5], ["V", "2s", 0.5, 0, 0.1188], ["V", "2s", 0.5, 0, 0.3688], ["V", "4x", 0.2516, 0.5, 0.2427], ["Pd", "1f", 0.5, 0.5, 0], ["Sn", "1h", 0.5, 0.5, 0.5], ["Sn", "2q", 0, 0, 0.2499]], "relaxed_in": "r²SCAN", "starting_structure": "a guess, made by putting other elements into a known structure and scaling its cell"}, "ground_state": {"method": "r²SCAN", "program": "our DFT code", "energy_above_hull_meV_per_atom": 33, "magnetic_order": "antiferromagnetic"}, "notes_on_the_results": {"notes": ["Within 1.5 eV of the Fermi level the density of states, per eV and atom and averaged over about 0.1 eV, is highest (1.66) at the lower end of that range. Within 1.5 eV of the Fermi level it is lowest (0.57) at +0.30 eV.", "The remaining notes are on the crystal's structure and ground state.", "In its magnetic order, a distortion shifts atoms by up to 0.01 Å, which is averaged out in the structure that is given."]}, "run_times": {"this_property": ["Our DFT code, r²SCAN single point with density of states (32 atoms, 112 k-points, 637-point k-mesh for the density of states, spin-polarised): 12 min on 16 vCPUs (AMD EPYC)."]}}